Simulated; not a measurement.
{"formula": "FrPH", "space_group": "P1", "property": "orbital make-up of the electronic states", "method": {"name": "r²SCAN+rVV10, with Löwdin's projections of the states", "program": "our DFT code", "known_error": "In our tests on 61 crystals, our DFT code and VASP agreed within 0.05 eV on a centre and 1 point on a share nine times in ten, but another choice of orbitals often changes a share by 10 to 60% of itself, and typically moves a centre by 0.1 eV, or by 0.3 for an early metal's d and 0.7 for a metal's p."}, "notes": ["Our DFT code projects the states on free atoms' orbitals, made orthogonal by Löwdin's method, and our own script averages over energy, so counts and shares are approximate.", "A shell's centre is the mean energy of the middle 80% of its filled states, over all its element's atoms, and its marks are the means around their 10% and 90% points. Its count includes its share of the bonds, so a formally empty shell has one too.", "Energies are from the valence-band top, and states are counted down to −12 eV, or −17 for P 3p. A shell may have gaps between its marks, so its centre is a mean and needn't be a level. Weight in a distant band can pull a mark far out, and the centre too.", "The shares of the highest filled and the lowest empty state are means over any states that are degenerate with them. Those within 0.3 eV can differ, since a flatter band nearby can outweigh that state.", "The values leave out spin–orbit coupling.", "The remaining notes are on the crystal's structure and ground state.", "Nearly all the compounds of Fr from which the hull is built are copies of like elements' compounds, so a missing competing phase is likelier than usual.", "The gap in r²SCAN+rVV10 is typically 20 to 30% too narrow, by our tests."], "caution": "Some of these results are doubtful; see the notes after them.", "values": {"filled_shells": {"P 3p": {"electrons_per_atom": 4.0, "centre_eV": -2.01, "lower_mark_eV": -6.4, "upper_mark_eV": -0.1}, "H 1s": {"electrons_per_atom": 1.1, "centre_eV": -6.36, "lower_mark_eV": -11.3, "upper_mark_eV": -1.5}}, "shares_within_0.3_eV_of_the_valence_band_top_percent": {"P 3p": 83, "H 1s": 6, "the rest": 11}, "shares_within_0.3_eV_of_the_conduction_band_bottom_percent": {"P 3p": 11, "H 1s": 2, "the rest": 87}, "shares_of_the_highest_filled_state_percent": {"P 3p": 84, "H 1s": 6, "the rest": 10}, "shares_of_the_lowest_empty_state_percent": {"P 3p": 9, "H 1s": 2, "the rest": 89}}, "structure": {"cell": {"a": 5.513, "b": 6.369, "c": 6.73, "alpha": 87.46, "beta": 65.24, "gamma": 67.85}, "sites": [["Fr", "1a", 0, 0, 0], ["Fr", "1a", 0.0624, 0.4588, 0.4718], ["P", "1a", 0.3965, 0.3753, 0.8514], ["P", "1a", 0.687, 0.0643, 0.6173], ["H", "1a", 0.4135, 0.5522, 0.71], ["H", "1a", 0.5027, 0.0117, 0.5408]], "relaxed_in": "r²SCAN+rVV10", "starting_structure": "a guess, made by putting other elements into another crystal's structure, with its cell estimated from like compounds, by learned potentials and a fit to DFT's volumes"}, "ground_state": {"method": "r²SCAN+rVV10", "program": "our DFT code", "energy_above_hull_meV_per_atom": 4, "magnetic_order": "none"}, "notes_on_the_results": {"notes": ["The rest of the states lies in shells that aren't named, such as most elements' outer s, or in no orbital, as between the atoms. At the conduction-band bottom it is so large that the named shells are a poor description. Most metals' empty p shells aren't projected on, so their neighbours' counts and shares take in part of that weight."]}, "run_times": {"this_property": ["Our DFT code, r²SCAN+rVV10 single point with density of states (6 atoms, 100 k-points, 1,080-point k-mesh for the density of states): 83 s on 16 vCPUs (Intel Xeon)."]}}